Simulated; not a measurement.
{"series": "Interstitials diffusing along the Σ7 (21-30) twin boundary of TaN (WC type)", "what_changes": "the moving element", "about": "These values are gathered from the members' own records, and the series may have further members that aren't given here. A pair of members is compared in the methods that have both. The methods disagree on it if two put it in opposite orders, each by more than any stated margin, and it's otherwise too close to tell if one is within that margin. Signs are counted likewise. A percentage is null where the mean size is within the margin. Agreement between methods doesn't show that they're right.", "quantities": [{"quantity": "migration barrier in the easiest direction, in eV", "methods_and_checks": [{"for": ["H as an interstitial", "the N interstitial", "O as an interstitial, or on a site beside an interstitial N atom", "F as an interstitial, or on a site beside an interstitial N atom", "Al as an interstitial", "Cl as an interstitial", "Cu as an interstitial", "Ru as an interstitial", "the Ta interstitial"], "about": "r²SCAN forms and saddles in the DFT code, from a learned potential's search, with the other methods as single points on those structures, scaled to their own lattices. They're at 0 K, with one defect in a small periodic cell. Each migration barrier counts from the lowest state in its own cell, so a boundary that binds the mover can have a higher one than the crystal and still carry more. A migration barrier leaves out the cost of forming the defect. No antisites were sought. Too few measurements could be compared to pass or fail our migration barriers in conducting compounds. The mean error of r²SCAN was 1.56 eV for 3 loosely measured activation energies of guests in films of TiN (205% of their size, with all of ours too high). Such measurements disagree widely, and a film may have open gaps between its grains."}, {"for": ["Co as an interstitial"], "about": "r²SCAN forms and saddles in the DFT code, from a learned potential's search, with the other methods as single points on those structures, scaled to their own lattices. They're at 0 K, with one defect in a small periodic cell. Each migration barrier counts from the lowest state in its own cell, so a boundary that binds the mover can have a higher one than the crystal and still carry more. A migration barrier leaves out the cost of forming the defect. No antisites were sought. Too few measurements could be compared to pass or fail our migration barriers in conducting compounds. The mean error of r²SCAN was 1.56 eV for 3 loosely measured activation energies of guests in films of TiN (205% of their size, with all of ours too high). Such measurements disagree widely, and a film may have open gaps between its grains."}], "members": [{"member": "H as an interstitial", "r²SCAN": 0.49, "PBEsol": 0.39, "RPBE": 0.43}, {"member": "the N interstitial", "r²SCAN": 1.36, "PBEsol": 1.34, "RPBE": 1.1}, {"member": "O as an interstitial, or on a site beside an interstitial N atom", "r²SCAN": 1.6, "PBEsol": 1.51, "RPBE": 1.38}, {"member": "F as an interstitial, or on a site beside an interstitial N atom", "note": "For F as an interstitial, or on a site beside an interstitial N atom, at the boundary: in this narrow cell it can travel through its periodic image, by a closed row of displaced atoms or by leaving a part of itself behind, which is no lone defect's route. Such forms, and the hops whose proposed paths do so, were set aside. ", "r²SCAN": 1.94, "PBEsol": 1.62, "RPBE": 1.68}, {"member": "Al as an interstitial", "note": "For Al as an interstitial, at the boundary: its lowest form also has N of the clean cell over 0.7 Å from any site, as when the guest pushes an atom aside or takes its place. The relaxed hops of its routes don't pass that form, so its barriers assume equilibrium between the forms, and leaving it may take more.", "r²SCAN": 1.75, "PBEsol": 1.64, "RPBE": 1.52}, {"member": "Cl as an interstitial", "note": "In the perfect crystal its lowest form is Cl on N and what that has displaced, which in r²SCAN is 2.86 eV under the lowest listed one with no antisite.", "r²SCAN": 3.0, "PBEsol": 2.72, "RPBE": 2.57}, {"member": "Co as an interstitial", "note": "For Co as an interstitial, at the boundary: its lowest form also has N of the clean cell over 0.7 Å from any site, as when the guest pushes an atom aside or takes its place. Its routes don't pass that form, so its barriers assume equilibrium between the forms, and leaving it may take more.", "r²SCAN": 1.16, "PBEsol": 1.2, "RPBE": 1.11}, {"member": "Cu as an interstitial", "note": "For Cu as an interstitial, at the boundary: its lowest form also has N of the clean cell over 0.7 Å from any site, as when the guest pushes an atom aside or takes its place. The relaxed hops of its routes don't pass that form, so its barriers assume equilibrium between the forms, and leaving it may take more.", "r²SCAN": 0.91, "PBEsol": 0.83, "RPBE": 0.76}, {"member": "Ru as an interstitial", "note": "For Ru as an interstitial, at the boundary: its lowest form also has N of the clean cell over 0.7 Å from any site, as when the guest pushes an atom aside or takes its place. Its routes don't pass that form, so its barriers assume equilibrium between the forms, and leaving it may take more.", "r²SCAN": 0.97, "PBEsol": 0.83, "RPBE": 0.89}, {"member": "the Ta interstitial", "r²SCAN": 2.08, "PBEsol": 1.92, "RPBE": 1.94}], "agreement": {"margin": 0.05, "PBEsol against r²SCAN": {"on_each_member's_sign": {"agree": 10, "disagree": 0}, "on_each_pair's_order": {"agree": 43, "disagree": 0, "too_close_to_tell": 2}, "mean_difference": -0.126, "mean_absolute_difference_as_percent_of_the_mean_size": 8.8, "mean_absolute_difference_in_changes_between_members_as_percent_of_their_mean_size": 14.9}, "RPBE against r²SCAN": {"on_each_member's_sign": {"agree": 10, "disagree": 0}, "on_each_pair's_order": {"agree": 44, "disagree": 0, "too_close_to_tell": 1}, "mean_difference": -0.188, "mean_absolute_difference_as_percent_of_the_mean_size": 12.3, "mean_absolute_difference_in_changes_between_members_as_percent_of_their_mean_size": 16.1}}}, {"quantity": "segregation energy of the lowest state, in eV (negative where it's bound)", "methods_and_checks": [{"for": ["H as an interstitial", "O as an interstitial, or on a site beside an interstitial N atom"], "about": "r²SCAN forms and saddles in the DFT code, from a learned potential's search, with the other methods as single points on those structures, scaled to their own lattices. They're at 0 K, with one defect in a small periodic cell. Each migration barrier counts from the lowest state in its own cell, so a boundary that binds the mover can have a higher one than the crystal and still carry more. A migration barrier leaves out the cost of forming the defect. No antisites were sought. Too few measurements could be compared to pass or fail our migration barriers in conducting compounds. The mean error of r²SCAN was 1.56 eV for 3 loosely measured activation energies of guests in films of TiN (205% of their size, with all of ours too high). Such measurements disagree widely, and a film may have open gaps between its grains."}, {"for": ["the N interstitial", "F as an interstitial, or on a site beside an interstitial N atom", "Al as an interstitial", "Cl as an interstitial", "Cu as an interstitial", "Ru as an interstitial", "the Ta interstitial"], "about": "r²SCAN forms and saddles in the DFT code, from a learned potential's search, with the other methods as single points on those structures, scaled to their own lattices. They're at 0 K, with one defect in a small periodic cell. Each migration barrier counts from the lowest state in its own cell, so a boundary that binds the mover can have a higher one than the crystal and still carry more. A migration barrier leaves out the cost of forming the defect. No antisites were sought. Too few measurements could be compared to pass or fail our migration barriers in conducting compounds. The mean error of r²SCAN was 1.56 eV for 3 loosely measured activation energies of guests in films of TiN (205% of their size, with all of ours too high). Such measurements disagree widely, and a film may have open gaps between its grains. The perfect crystal's energy, from which a segregation energy counts, is corrected to a cell of 432 sites, by r²SCAN's change there, in every method. "}, {"for": ["Co as an interstitial"], "about": "r²SCAN forms and saddles in the DFT code, from a learned potential's search, with the other methods as single points on those structures, scaled to their own lattices. They're at 0 K, with one defect in a small periodic cell. Each migration barrier counts from the lowest state in its own cell, so a boundary that binds the mover can have a higher one than the crystal and still carry more. A migration barrier leaves out the cost of forming the defect. No antisites were sought. Too few measurements could be compared to pass or fail our migration barriers in conducting compounds. The mean error of r²SCAN was 1.56 eV for 3 loosely measured activation energies of guests in films of TiN (205% of their size, with all of ours too high). Such measurements disagree widely, and a film may have open gaps between its grains. The perfect crystal's energy, from which a segregation energy counts, is corrected to a cell of 432 sites, by r²SCAN's change there, in every method. "}], "members": [{"member": "H as an interstitial", "r²SCAN": -1.38, "PBEsol": -1.32, "RPBE": -1.29}, {"member": "the N interstitial", "r²SCAN": -5.7, "PBEsol": -5.75, "RPBE": -5.08}, {"member": "O as an interstitial, or on a site beside an interstitial N atom", "r²SCAN": -4.0, "PBEsol": -4.01, "RPBE": -3.63}, {"member": "F as an interstitial, or on a site beside an interstitial N atom", "note": "For F as an interstitial, or on a site beside an interstitial N atom, at the boundary: in this narrow cell it can travel through its periodic image, by a closed row of displaced atoms or by leaving a part of itself behind, which is no lone defect's route. Such forms, and the hops whose proposed paths do so, were set aside. ", "r²SCAN": -4.12, "PBEsol": -4.07, "RPBE": -3.94}, {"member": "Al as an interstitial", "note": "For Al as an interstitial, at the boundary: its lowest form also has N of the clean cell over 0.7 Å from any site, as when the guest pushes an atom aside or takes its place. The relaxed hops of its routes don't pass that form, so its barriers assume equilibrium between the forms, and leaving it may take more.", "r²SCAN": -7.69, "PBEsol": -7.5, "RPBE": -7.25}, {"member": "Cl as an interstitial", "note": "In the perfect crystal its lowest form is Cl on N and what that has displaced, which in r²SCAN is 2.86 eV under the lowest listed one with no antisite. For Cl as an interstitial, in the perfect crystal: its lowest form has an atom on another element's site, and might come apart. Such forms weren't sought systematically, so other cells may have one that was missed. In r²SCAN, at the relaxations' settings, it lies 2.86 eV under the lowest relaxed form with none, from which its barriers would be that much lower. Its routes don't pass that form, so its barriers assume equilibrium between the forms, and leaving it may take more. For Cl as an interstitial, in the perfect crystal: its lowest form also has N of the clean cell over 0.7 Å from any site, as when the guest pushes an atom aside or takes its place.", "r²SCAN": -8.44, "PBEsol": -8.17, "RPBE": -7.66}, {"member": "Co as an interstitial", "note": "For Co as an interstitial, at the boundary: its lowest form also has N of the clean cell over 0.7 Å from any site, as when the guest pushes an atom aside or takes its place. Its routes don't pass that form, so its barriers assume equilibrium between the forms, and leaving it may take more.", "r²SCAN": -5.88, "PBEsol": -5.64, "RPBE": -5.47}, {"member": "Cu as an interstitial", "note": "For Cu as an interstitial, at the boundary: its lowest form also has N of the clean cell over 0.7 Å from any site, as when the guest pushes an atom aside or takes its place. The relaxed hops of its routes don't pass that form, so its barriers assume equilibrium between the forms, and leaving it may take more. For Cu as an interstitial, in the perfect crystal: its route in any direction passes a form with an atom on another element's site, and such routes weren't sought systematically.", "r²SCAN": -6.21, "PBEsol": -5.98, "RPBE": -5.84}, {"member": "Ru as an interstitial", "note": "For Ru as an interstitial, at the boundary: its lowest form also has N of the clean cell over 0.7 Å from any site, as when the guest pushes an atom aside or takes its place. Its routes don't pass that form, so its barriers assume equilibrium between the forms, and leaving it may take more. For Ru as an interstitial, in the perfect crystal: its route in any direction passes a form with an atom on another element's site, and such routes weren't sought systematically.", "r²SCAN": -9.34, "PBEsol": -9.0, "RPBE": -8.51}, {"member": "the Ta interstitial", "r²SCAN": -8.96, "PBEsol": -8.72, "RPBE": -7.93}], "agreement": {"margin": 0.05, "PBEsol against r²SCAN": {"on_each_member's_sign": {"agree": 10, "disagree": 0}, "on_each_pair's_order": {"agree": 44, "disagree": 1}, "mean_difference": 0.156, "mean_absolute_difference_as_percent_of_the_mean_size": 2.7, "mean_absolute_difference_in_changes_between_members_as_percent_of_their_mean_size": 5.2}, "RPBE against r²SCAN": {"on_each_member's_sign": {"agree": 10, "disagree": 0}, "on_each_pair's_order": {"agree": 45, "disagree": 0}, "mean_difference": 0.512, "mean_absolute_difference_as_percent_of_the_mean_size": 8.3, "mean_absolute_difference_in_changes_between_members_as_percent_of_their_mean_size": 11.8}}}, {"quantity": "migration barrier in the easiest direction less the perfect crystal's, in eV", "methods_and_checks": [{"for": ["H as an interstitial", "the N interstitial", "O as an interstitial, or on a site beside an interstitial N atom", "F as an interstitial, or on a site beside an interstitial N atom", "Al as an interstitial", "Cl as an interstitial", "Cu as an interstitial", "Ru as an interstitial", "the Ta interstitial"], "about": "r²SCAN forms and saddles in the DFT code, from a learned potential's search, with the other methods as single points on those structures, scaled to their own lattices. They're at 0 K, with one defect in a small periodic cell. Each migration barrier counts from the lowest state in its own cell, so a boundary that binds the mover can have a higher one than the crystal and still carry more. A migration barrier leaves out the cost of forming the defect. No antisites were sought. Too few measurements could be compared to pass or fail our migration barriers in conducting compounds. The mean error of r²SCAN was 1.56 eV for 3 loosely measured activation energies of guests in films of TiN (205% of their size, with all of ours too high). Such measurements disagree widely, and a film may have open gaps between its grains."}, {"for": ["Co as an interstitial"], "about": "r²SCAN forms and saddles in the DFT code, from a learned potential's search, with the other methods as single points on those structures, scaled to their own lattices. They're at 0 K, with one defect in a small periodic cell. Each migration barrier counts from the lowest state in its own cell, so a boundary that binds the mover can have a higher one than the crystal and still carry more. A migration barrier leaves out the cost of forming the defect. No antisites were sought. Too few measurements could be compared to pass or fail our migration barriers in conducting compounds. The mean error of r²SCAN was 1.56 eV for 3 loosely measured activation energies of guests in films of TiN (205% of their size, with all of ours too high). Such measurements disagree widely, and a film may have open gaps between its grains."}], "members": [{"member": "H as an interstitial", "r²SCAN": -1.32, "PBEsol": -1.16, "RPBE": -1.22}, {"member": "the N interstitial", "r²SCAN": -1.34, "PBEsol": -0.88, "RPBE": -1.32}, {"member": "O as an interstitial, or on a site beside an interstitial N atom", "r²SCAN": -2.65, "PBEsol": -2.08, "RPBE": -2.38}, {"member": "F as an interstitial, or on a site beside an interstitial N atom", "note": "For F as an interstitial, or on a site beside an interstitial N atom, at the boundary: in this narrow cell it can travel through its periodic image, by a closed row of displaced atoms or by leaving a part of itself behind, which is no lone defect's route. Such forms, and the hops whose proposed paths do so, were set aside. ", "r²SCAN": -1.91, "PBEsol": -1.65, "RPBE": -1.69}, {"member": "Al as an interstitial", "note": "For Al as an interstitial, at the boundary: its lowest form also has N of the clean cell over 0.7 Å from any site, as when the guest pushes an atom aside or takes its place. The relaxed hops of its routes don't pass that form, so its barriers assume equilibrium between the forms, and leaving it may take more.", "r²SCAN": -0.97, "PBEsol": -1.03, "RPBE": -0.75}, {"member": "Cl as an interstitial", "note": "In the perfect crystal its lowest form is Cl on N and what that has displaced, which in r²SCAN is 2.86 eV under the lowest listed one with no antisite. For Cl as an interstitial, in the perfect crystal: its lowest form has an atom on another element's site, and might come apart. Such forms weren't sought systematically, so other cells may have one that was missed. In r²SCAN, at the relaxations' settings, it lies 2.86 eV under the lowest relaxed form with none, from which its barriers would be that much lower. Its routes don't pass that form, so its barriers assume equilibrium between the forms, and leaving it may take more. For Cl as an interstitial, in the perfect crystal: its lowest form also has N of the clean cell over 0.7 Å from any site, as when the guest pushes an atom aside or takes its place.", "r²SCAN": -1.18, "PBEsol": -0.88, "RPBE": -1.09}, {"member": "Co as an interstitial", "note": "For Co as an interstitial, at the boundary: its lowest form also has N of the clean cell over 0.7 Å from any site, as when the guest pushes an atom aside or takes its place. Its routes don't pass that form, so its barriers assume equilibrium between the forms, and leaving it may take more.", "r²SCAN": -3.32, "PBEsol": -3.13, "RPBE": -2.94}, {"member": "Cu as an interstitial", "note": "For Cu as an interstitial, at the boundary: its lowest form also has N of the clean cell over 0.7 Å from any site, as when the guest pushes an atom aside or takes its place. The relaxed hops of its routes don't pass that form, so its barriers assume equilibrium between the forms, and leaving it may take more. For Cu as an interstitial, in the perfect crystal: its route in any direction passes a form with an atom on another element's site, and such routes weren't sought systematically.", "r²SCAN": -3.41, "PBEsol": -3.37, "RPBE": -3.02}, {"member": "Ru as an interstitial", "note": "For Ru as an interstitial, at the boundary: its lowest form also has N of the clean cell over 0.7 Å from any site, as when the guest pushes an atom aside or takes its place. Its routes don't pass that form, so its barriers assume equilibrium between the forms, and leaving it may take more. For Ru as an interstitial, in the perfect crystal: its route in any direction passes a form with an atom on another element's site, and such routes weren't sought systematically.", "r²SCAN": -1.13, "PBEsol": -1.18, "RPBE": -1.07}, {"member": "the Ta interstitial", "r²SCAN": 1.79, "PBEsol": 1.71, "RPBE": 1.65}], "agreement": {"margin": 0.05, "PBEsol against r²SCAN": {"on_each_member's_sign": {"agree": 10, "disagree": 0}, "on_each_pair's_order": {"agree": 38, "disagree": 3, "too_close_to_tell": 4}, "mean_difference": 0.179, "mean_absolute_difference_as_percent_of_the_mean_size": 11.4, "mean_absolute_difference_in_changes_between_members_as_percent_of_their_mean_size": 16.3}, "RPBE against r²SCAN": {"on_each_member's_sign": {"agree": 10, "disagree": 0}, "on_each_pair's_order": {"agree": 43, "disagree": 0, "too_close_to_tell": 2}, "mean_difference": 0.161, "mean_absolute_difference_as_percent_of_the_mean_size": 9.9, "mean_absolute_difference_in_changes_between_members_as_percent_of_their_mean_size": 12.1}}}, {"quantity": "activation energy of that mover's dilute flux in the easiest direction less the perfect crystal's, in eV (with the segregation energy counted)", "methods_and_checks": [{"for": ["H as an interstitial", "O as an interstitial, or on a site beside an interstitial N atom"], "about": "r²SCAN forms and saddles in the DFT code, from a learned potential's search, with the other methods as single points on those structures, scaled to their own lattices. They're at 0 K, with one defect in a small periodic cell. Each migration barrier counts from the lowest state in its own cell, so a boundary that binds the mover can have a higher one than the crystal and still carry more. A migration barrier leaves out the cost of forming the defect. No antisites were sought. Too few measurements could be compared to pass or fail our migration barriers in conducting compounds. The mean error of r²SCAN was 1.56 eV for 3 loosely measured activation energies of guests in films of TiN (205% of their size, with all of ours too high). Such measurements disagree widely, and a film may have open gaps between its grains."}, {"for": ["the N interstitial", "F as an interstitial, or on a site beside an interstitial N atom", "Al as an interstitial", "Cl as an interstitial", "Cu as an interstitial", "Ru as an interstitial", "the Ta interstitial"], "about": "r²SCAN forms and saddles in the DFT code, from a learned potential's search, with the other methods as single points on those structures, scaled to their own lattices. They're at 0 K, with one defect in a small periodic cell. Each migration barrier counts from the lowest state in its own cell, so a boundary that binds the mover can have a higher one than the crystal and still carry more. A migration barrier leaves out the cost of forming the defect. No antisites were sought. Too few measurements could be compared to pass or fail our migration barriers in conducting compounds. The mean error of r²SCAN was 1.56 eV for 3 loosely measured activation energies of guests in films of TiN (205% of their size, with all of ours too high). Such measurements disagree widely, and a film may have open gaps between its grains. The perfect crystal's energy, from which a segregation energy counts, is corrected to a cell of 432 sites, by r²SCAN's change there, in every method. "}, {"for": ["Co as an interstitial"], "about": "r²SCAN forms and saddles in the DFT code, from a learned potential's search, with the other methods as single points on those structures, scaled to their own lattices. They're at 0 K, with one defect in a small periodic cell. Each migration barrier counts from the lowest state in its own cell, so a boundary that binds the mover can have a higher one than the crystal and still carry more. A migration barrier leaves out the cost of forming the defect. No antisites were sought. Too few measurements could be compared to pass or fail our migration barriers in conducting compounds. The mean error of r²SCAN was 1.56 eV for 3 loosely measured activation energies of guests in films of TiN (205% of their size, with all of ours too high). Such measurements disagree widely, and a film may have open gaps between its grains. The perfect crystal's energy, from which a segregation energy counts, is corrected to a cell of 432 sites, by r²SCAN's change there, in every method. "}], "members": [{"member": "H as an interstitial", "r²SCAN": -2.7, "PBEsol": -2.48, "RPBE": -2.52}, {"member": "the N interstitial", "r²SCAN": -7.04, "PBEsol": -6.63, "RPBE": -6.4}, {"member": "O as an interstitial, or on a site beside an interstitial N atom", "r²SCAN": -6.65, "PBEsol": -6.1, "RPBE": -6.02}, {"member": "F as an interstitial, or on a site beside an interstitial N atom", "note": "For F as an interstitial, or on a site beside an interstitial N atom, at the boundary: in this narrow cell it can travel through its periodic image, by a closed row of displaced atoms or by leaving a part of itself behind, which is no lone defect's route. Such forms, and the hops whose proposed paths do so, were set aside. ", "r²SCAN": -6.04, "PBEsol": -5.72, "RPBE": -5.63}, {"member": "Al as an interstitial", "note": "For Al as an interstitial, at the boundary: its lowest form also has N of the clean cell over 0.7 Å from any site, as when the guest pushes an atom aside or takes its place. The relaxed hops of its routes don't pass that form, so its barriers assume equilibrium between the forms, and leaving it may take more.", "r²SCAN": -8.66, "PBEsol": -8.52, "RPBE": -7.99}, {"member": "Cl as an interstitial", "note": "In the perfect crystal its lowest form is Cl on N and what that has displaced, which in r²SCAN is 2.86 eV under the lowest listed one with no antisite. For Cl as an interstitial, in the perfect crystal: its lowest form has an atom on another element's site, and might come apart. Such forms weren't sought systematically, so other cells may have one that was missed. In r²SCAN, at the relaxations' settings, it lies 2.86 eV under the lowest relaxed form with none, from which its barriers would be that much lower. Its routes don't pass that form, so its barriers assume equilibrium between the forms, and leaving it may take more. For Cl as an interstitial, in the perfect crystal: its lowest form also has N of the clean cell over 0.7 Å from any site, as when the guest pushes an atom aside or takes its place.", "r²SCAN": -9.61, "PBEsol": -9.05, "RPBE": -8.75}, {"member": "Co as an interstitial", "note": "For Co as an interstitial, at the boundary: its lowest form also has N of the clean cell over 0.7 Å from any site, as when the guest pushes an atom aside or takes its place. Its routes don't pass that form, so its barriers assume equilibrium between the forms, and leaving it may take more.", "r²SCAN": -9.19, "PBEsol": -8.77, "RPBE": -8.41}, {"member": "Cu as an interstitial", "note": "For Cu as an interstitial, at the boundary: its lowest form also has N of the clean cell over 0.7 Å from any site, as when the guest pushes an atom aside or takes its place. The relaxed hops of its routes don't pass that form, so its barriers assume equilibrium between the forms, and leaving it may take more. For Cu as an interstitial, in the perfect crystal: its route in any direction passes a form with an atom on another element's site, and such routes weren't sought systematically.", "r²SCAN": -9.62, "PBEsol": -9.35, "RPBE": -8.86}, {"member": "Ru as an interstitial", "note": "For Ru as an interstitial, at the boundary: its lowest form also has N of the clean cell over 0.7 Å from any site, as when the guest pushes an atom aside or takes its place. Its routes don't pass that form, so its barriers assume equilibrium between the forms, and leaving it may take more. For Ru as an interstitial, in the perfect crystal: its route in any direction passes a form with an atom on another element's site, and such routes weren't sought systematically.", "r²SCAN": -10.46, "PBEsol": -10.18, "RPBE": -9.57}, {"member": "the Ta interstitial", "r²SCAN": -7.17, "PBEsol": -7.01, "RPBE": -6.28}], "agreement": {"margin": 0.05, "PBEsol against r²SCAN": {"on_each_member's_sign": {"agree": 10, "disagree": 0}, "on_each_pair's_order": {"agree": 44, "disagree": 0, "too_close_to_tell": 1}, "mean_difference": 0.333, "mean_absolute_difference_as_percent_of_the_mean_size": 4.3, "mean_absolute_difference_in_changes_between_members_as_percent_of_their_mean_size": 6.8}, "RPBE against r²SCAN": {"on_each_member's_sign": {"agree": 10, "disagree": 0}, "on_each_pair's_order": {"agree": 43, "disagree": 1, "too_close_to_tell": 1}, "mean_difference": 0.671, "mean_absolute_difference_as_percent_of_the_mean_size": 8.7, "mean_absolute_difference_in_changes_between_members_as_percent_of_their_mean_size": 9.7}}}]}